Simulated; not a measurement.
{"subject": "Segregation of Al to the Σ19 (331)[1-10] symmetric tilt boundary of Cu (fcc)", "series": ["Guests at the Σ19 (331)[1-10] symmetric tilt boundary of Cu (fcc), in which the guest changes", "Al at the grain boundaries of Cu (fcc), in which the boundary changes", "Al at the Σ19 (331)[1-10] symmetric tilt boundary of fcc metals, in which the host changes"], "method": "Plane-wave PAW r²SCAN, at a cutoff of 450 eV, with no spin–orbit coupling, zero-point energy or entropy. The periodic cell has 224 sites and one guest for every 1.11 nm² of the boundary, 10.1 Å from its images. Its size is fixed, and its second boundary, whose atoms are held, is 11.7 Å away. The learned potential PET-MAD proposed forms at the boundary from 24 starts. r²SCAN relaxed 7 of those forms, mostly the likeliest to be lowest. The perfect crystal, in a cell of 108 sites, was searched likewise. The starts had the guest both on sites and in holes, and an atom that it replaces goes to the perfect crystal. A guest beside a vacancy wasn't tried, and a large one may lie lower there. Relaxations ran to 0.015 eV/Å, looser than the program's default, on 4 k-points with a Gaussian smearing of 0.25 eV. Each energy is a single point on 24 k-points, at a smearing of 0.15 eV, with a search for lower electronic states, extrapolated to no smearing. In those the program solves a few k-points and interpolates to the rest, which isn't its default, and the search's trials take a coarser mesh. The other cells' meshes are about as dense. The other methods are such single points on r²SCAN's lowest structures, scaled to their own volume of Cu: PBEsol (360 eV, lengths × 0.9964) and RPBE (360 eV, lengths × 1.0269). Neighbours are an element's atoms up to 1.25 times as far as its nearest. A segregation energy is a form's energy less that of the guest's lowest form in the perfect crystal, so a negative one means that the boundary binds it. Whether the guest would dissolve or precipitate isn't tested.", "known_errors": "In our tests on 14 cases in metals, twice the area moved the lowest segregation energy by 0.04 eV on average (6% of the mean size, and at most 0.20 eV), and the change in the work of separation by 0.05 eV on average (5% of the mean size, and at most 0.39 eV). Harder searches on other potentials found a form over 0.05 eV lower, in the bulk or at the boundary, in none of 40 random cases, and on the faces in 1 of 40.", "lab_check": "This sort missed its lab check, of segregation energies in metals. Differences between guests' enthalpies in one metal were off by 0.43 eV, or 139% of their measured size. The median of three of our higher-energy boundaries stood for a polycrystal. Ours is the lowest site's energy at 0 K, while a measurement is made hot, and averages over many sites.", "clean_boundary": {"method": "r²SCAN", "crystal": "fcc", "sigma": 19, "disorientation_deg": 26.53, "energy_J_m2": 0.893, "excess_volume_A": 0.22, "work_of_separation_J_m2": 2.73, "roomiest_hole_radius_A": 2.01, "roomiest_hole_radius_in_the_bulk_A": 1.79, "repeat_in_coincidence_cells": 2, "found_by": "A search of 4,883 trials on interatomic potentials, ranked by the learned PET-MAD, varied the grains' slide, the boundary's number of atoms and its repeat, at the crystal's composition. r²SCAN relaxed the lowest candidates, and this is the lowest of those that ended soundly, or the simplest that ties with it. Another form lies within 3% of its energy."}, "in_the_perfect_crystal": [{"form": "in place of Cu", "r²SCAN": {"site_without_the_guest": {"neighbours": "12 Cu at a mean 2.53 Å", "Voronoi_volume_A3": 11.4}, "guest_to_neighbours_A": {"Cu": [2.54, 2.54, 2.54, 2.54, 2.54, 2.54, 2.54, 2.54, 2.54, 2.54, 2.55, 2.55]}, "guest_Voronoi_volume_A3": 11.7, "largest_move_of_the_host_A": 0.02, "guest_Bader_charge_e": 1.75}}], "at_the_boundary": [{"form": "in place of Cu, 2.3 Å from the plane", "such_places_per_nm2": 7.18, "r²SCAN": {"site_without_the_guest": {"neighbours": "13 Cu at a mean 2.61 Å", "Voronoi_volume_A3": 12.1}, "guest_to_neighbours_A": {"Cu": [2.54, 2.54, 2.58, 2.58, 2.58, 2.58, 2.63, 2.63, 2.64, 2.64, 2.71, 2.71, 2.72]}, "guest_Voronoi_volume_A3": 12.4, "largest_move_of_the_host_A": 0.06, "guest_Bader_charge_e": 1.58, "segregation_energy_eV": -0.12}}, {"form": "in place of Cu, on the plane", "such_places_per_nm2": 7.18, "r²SCAN": {"site_without_the_guest": {"neighbours": "11 Cu at a mean 2.56 Å", "Voronoi_volume_A3": 12.4}, "guest_to_neighbours_A": {"Cu": [2.41, 2.52, 2.54, 2.54, 2.54, 2.55, 2.56, 2.56, 2.71, 2.72, 2.78]}, "guest_Voronoi_volume_A3": 12.8, "largest_move_of_the_host_A": 0.06, "guest_Bader_charge_e": 1.64, "segregation_energy_eV": 0.0}}, {"form": "in place of Cu, 1.7 Å from the plane (the roomiest site)", "such_places_per_nm2": 7.18, "r²SCAN": {"site_without_the_guest": {"neighbours": "10 Cu at a mean 2.51 Å", "Voronoi_volume_A3": 12.4}, "guest_to_neighbours_A": {"Cu": [2.41, 2.49, 2.49, 2.55, 2.55, 2.57, 2.58, 2.58, 2.58, 2.59]}, "guest_Voronoi_volume_A3": 12.8, "largest_move_of_the_host_A": 0.08, "guest_Bader_charge_e": 1.65, "segregation_energy_eV": 0.0}}, {"form": "in place of Cu, 0.9 Å from the plane", "such_places_per_nm2": 7.18, "r²SCAN": {"site_without_the_guest": {"neighbours": "10 Cu at a mean 2.48 Å", "Voronoi_volume_A3": 11.9}, "guest_to_neighbours_A": {"Cu": [2.43, 2.43, 2.45, 2.45, 2.48, 2.52, 2.54, 2.54, 2.61, 2.61]}, "guest_Voronoi_volume_A3": 12.2, "largest_move_of_the_host_A": 0.05, "guest_Bader_charge_e": 1.76, "segregation_energy_eV": 0.01}}, {"form": "in place of Cu, 1.8 Å from the plane", "such_places_per_nm2": 7.18, "r²SCAN": {"site_without_the_guest": {"neighbours": "11 Cu at a mean 2.51 Å", "Voronoi_volume_A3": 11.7}, "guest_to_neighbours_A": {"Cu": [2.46, 2.46, 2.49, 2.49, 2.53, 2.53, 2.54, 2.54, 2.6, 2.6, 2.6]}, "guest_Voronoi_volume_A3": 12.1, "largest_move_of_the_host_A": 0.05, "guest_Bader_charge_e": 1.76, "segregation_energy_eV": 0.01}}, {"form": "in place of Cu, 3.3 Å from the plane", "such_places_per_nm2": 7.18, "r²SCAN": {"site_without_the_guest": {"neighbours": "12 Cu at a mean 2.54 Å", "Voronoi_volume_A3": 11.6}, "guest_to_neighbours_A": {"Cu": [2.46, 2.5, 2.5, 2.54, 2.54, 2.57, 2.57, 2.58, 2.58, 2.6, 2.64, 2.64]}, "guest_Voronoi_volume_A3": 11.9, "largest_move_of_the_host_A": 0.05, "guest_Bader_charge_e": 1.72, "segregation_energy_eV": 0.01}}, {"form": "in place of Cu, 2.7 Å from the plane (the tightest site)", "such_places_per_nm2": 7.18, "r²SCAN": {"site_without_the_guest": {"neighbours": "12 Cu at a mean 2.51 Å", "Voronoi_volume_A3": 11.1}, "guest_to_neighbours_A": {"Cu": [2.47, 2.47, 2.48, 2.48, 2.51, 2.51, 2.52, 2.53, 2.53, 2.54, 2.54, 2.72]}, "guest_Voronoi_volume_A3": 11.3, "largest_move_of_the_host_A": 0.05, "guest_Bader_charge_e": 1.85, "segregation_energy_eV": 0.12}}], "lowest_form": {"segregation_energy_eV": {"r²SCAN": -0.12, "PBEsol": -0.14, "RPBE": -0.06}, "agreement": "The methods agree on the sign. In r²SCAN, PBEsol and RPBE the boundary binds the guest. They span 0.08 eV, or 57% of the largest."}, "cohesion": {"method": "The cell is parted at the weakest cut that was found for the clean boundary (others may be as weak) by 13 Å of vacuum, with a dipole correction, and relaxed. The change in the work of separation is the guest's energy on the faces less that in its lowest form at the boundary (Rice and Wang's measure), so a positive one strengthens it and a negative one embrittles it. This is ideal brittle parting, with no plasticity, and it matters only as far as the guest gathers there. r²SCAN relaxed 4 of the potential's forms on the faces.", "lab_check": "This sort passed its lab check, of the sign of a guest's effect on cohesion in metals. Most of those measurements are loose, and the size of the change is unchecked.", "with_the_guest_in_its_lowest_form_on_or_just_under_either_face": {"form": "in place of Cu, 0.5 Å beneath the outermost plane of a face, though open to the vacuum", "r²SCAN": {"site_without_the_guest": {"neighbours": "9 Cu at a mean 2.51 Å"}, "guest_to_neighbours_A": {"Cu": [2.49, 2.49, 2.5, 2.5, 2.54, 2.54, 2.64, 2.68, 2.68]}, "largest_move_of_the_host_A": 0.06, "guest_Bader_charge_e": 1.47, "change_in_work_function_eV": 0.0, "segregation_energy_eV": -0.16}, "change_in_work_of_separation_eV_per_guest": {"r²SCAN": -0.04, "PBEsol": -0.05, "RPBE": 0.05}, "at_this_coverage": {"r²SCAN": {"J_m2": -0.01, "percent_of_the_clean_work": -0.2}}, "agreement": "In r²SCAN, PBEsol and RPBE the value is within 0.05 eV of zero."}, "with_the_guest_left_where_that_cut_finds_it": "That cut misses the guest, which stays 1.4 Å under a face."}, "structure": {"about": "The lowest form at the boundary, relaxed in r²SCAN, in Å, from the guest outwards. The boundary is normal to z.", "cell": [[10.113, 0.0, 0.0], [5.057, 11.021, 0.0], [0.0, 0.0, 23.415]], "atoms": "Al 0.00 0.00 0.00; Cu 2.54 0.01 -0.01; Cu -2.54 0.01 -0.01; Cu 1.27 2.17 0.57; Cu 1.27 -1.77 1.39; Cu -1.27 2.17 0.57; Cu -1.28 -1.77 1.39; Cu -1.27 1.40 -1.83; Cu 1.27 1.40 -1.83; Cu -1.27 -2.07 -1.05; Cu 1.27 -2.07 -1.05; Cu 0.00 -0.62 -2.64; Cu -1.27 0.55 2.34; Cu 1.27 0.55 2.34; Cu 0.00 -1.32 3.40; Cu 0.00 -3.65 0.51; Cu 0.00 3.48 -1.20; Cu 2.53 -0.62 -2.63; Cu -2.53 -0.62 -2.63; Cu 0.00 4.20 1.18; Cu 3.79 -1.74 1.37; Cu -3.80 -1.74 1.37; Cu 3.80 2.17 0.56; Cu -3.80 2.17 0.56; Cu 3.80 1.40 -1.83; Cu -3.80 1.40 -1.83; Cu -2.54 -1.32 3.40; Cu 2.54 -1.32 3.40; Cu -3.79 -2.06 -1.05; Cu 3.80 -2.06 -1.05; Cu 0.00 1.89 4.05; Cu 2.54 -3.64 0.51; Cu -2.54 -3.64 0.51; Cu 2.53 3.49 -1.20; Cu -2.53 3.49 -1.20; Cu -3.79 0.56 2.33; Cu 3.80 0.56 2.33; Cu 0.00 -4.05 -2.01; Cu -1.26 0.83 -4.28; Cu 1.27 0.83 -4.28; Cu 0.00 2.89 -3.57; Cu 1.27 -2.62 -3.57; Cu -1.26 -2.62 -3.57; Cu 2.53 4.20 1.18; Cu -2.53 4.20 1.18; Cu 5.06 0.01 -0.02; Cu -1.26 3.79 3.21; Cu 1.27 3.79 3.21; Cu -2.53 1.89 4.05; Cu 2.53 1.89 4.05; Cu -1.26 0.01 5.01; Cu 1.27 0.01 5.01; Cu -2.53 -4.05 -2.01; Cu 2.53 -4.05 -2.01; Cu -2.53 2.89 -3.57; Cu 2.53 2.89 -3.57; Cu 0.00 -1.19 -5.14; Cu -1.26 -3.34 4.03; Cu 1.27 -3.34 4.03; Cu 1.26 -4.93 2.25; Cu -1.27 -4.93 2.25; Cu -1.26 5.50 -0.44; Cu 1.26 5.51 -0.44; Cu 1.26 -5.51 -0.45; Cu -1.26 -5.51 -0.45; Cu -5.06 -0.61 -2.63; Cu -3.79 0.83 -4.27; Cu 3.79 0.83 -4.27; Cu -3.79 -2.62 -3.57; Cu 3.79 -2.62 -3.57; Cu 2.53 -1.19 -5.14; Cu -2.53 -1.19 -5.14; Cu -1.26 4.95 -2.87; Cu 1.26 4.95 -2.87; Cu 0.00 -2.02 5.78; Cu -5.06 -1.32 3.40; Cu -5.06 -3.64 0.52; Cu 3.80 3.80 3.21; Cu 5.06 3.49 -1.20; Cu -3.79 0.01 5.01; Cu 3.80 0.01 5.01; Cu 0.00 2.30 -5.94; Cu 0.00 -4.62 -4.51; Cu -3.79 -3.35 4.03; Cu -2.53 -2.01 5.78; Cu -3.80 -4.94 2.25; Cu 2.53 -2.01 5.78; Cu 5.06 4.20 1.18; Cu -1.26 3.46 5.62; Cu 1.27 3.46 5.62; Cu 0.00 1.47 6.57; Cu 5.06 1.89 4.05; Cu -5.06 -4.05 -2.00; Cu -1.26 0.27 -6.71; Cu 1.27 0.27 -6.71; Cu 5.06 2.89 -3.57; Cu -2.53 2.30 -5.94; Cu 2.53 2.30 -5.94; Cu 3.79 4.95 -2.87; Cu -2.53 -4.62 -4.51; Cu 2.53 -4.62 -4.51; Cu -1.26 -3.18 -6.08; Cu 1.26 -3.18 -6.08; Cu 1.26 4.39 -5.31; Cu -1.26 4.39 -5.31; Cu 0.00 -5.49 4.60; Cu -2.53 1.47 6.57; Cu 2.53 1.47 6.57; Cu -5.06 -1.18 -5.14; Cu -1.26 -0.55 7.44; Cu 1.27 -0.55 7.44; Cu -2.53 -5.49 4.60; Cu 2.53 -5.49 4.60; Cu 3.80 3.46 5.63; Cu -3.79 0.27 -6.70; Cu 3.79 0.27 -6.70; Cu -1.26 -4.11 6.40; Cu 1.27 -4.11 6.40; Cu 0.00 -1.60 -7.66; Cu -3.79 -3.18 -6.08; Cu 3.79 4.39 -5.31; Cu -5.05 -2.02 5.78; Cu 6.32 3.80 3.21; Cu 5.06 2.30 -5.94; Cu -5.06 -4.62 -4.51; Cu -6.32 -3.35 4.03; Cu -2.53 -1.60 -7.66; Cu 2.53 -1.60 -7.66; Cu -6.32 -4.94 2.25; Cu -3.79 -0.55 7.44; Cu 3.80 -0.55 7.44; Cu 5.06 1.47 6.57; Cu 0.00 1.60 -8.32; Cu -3.79 -4.11 6.40; Cu 6.32 4.95 -2.87; Cu 0.00 -2.61 8.14; Cu -1.26 3.63 -7.69; Cu 1.27 3.63 -7.69; Cu 0.00 4.90 7.20; Cu -1.26 2.90 8.14; Cu 1.27 2.90 8.14; Cu -5.05 -5.50 4.60; Cu 0.00 -5.25 -7.11; Cu -2.53 1.60 -8.32; Cu 2.53 1.60 -8.32; Cu -2.53 -2.61 8.14; Cu 2.53 -2.61 8.14; Cu -2.52 4.90 7.20; Cu 2.53 4.90 7.20; Cu 0.00 0.89 9.08; Cu 6.32 3.46 5.63; Cu -2.53 -5.25 -7.11; Cu 2.53 -5.25 -7.11; Cu -1.26 -3.51 -8.50; Cu 1.27 -3.51 -8.50; Cu 3.80 3.63 -7.69; Cu -5.05 -1.60 -7.66; Cu -6.32 -3.18 -6.08; Cu 6.32 4.39 -5.31; Cu 3.80 2.90 8.14; Cu -2.53 0.89 9.08; Cu 2.53 0.89 9.08; Cu -1.26 -0.29 -9.38; Cu 1.27 -0.29 -9.38; Cu 5.06 1.60 -8.32; Cu -6.32 -4.11 6.40; Cu -5.05 -2.61 8.14; Cu -3.79 -3.51 -8.50; Cu -1.26 -1.12 9.88; Cu 1.27 -1.12 9.88; Cu 5.06 4.90 7.21; Cu -1.26 -4.68 8.85; Cu 1.27 -4.68 8.85; Cu -3.79 -0.29 -9.38; Cu 3.80 -0.29 -9.38; Cu -5.06 -5.25 -7.11; Cu 5.06 0.89 9.08; Cu 6.32 3.63 -7.69; Cu -1.26 2.00 -10.35; Cu 1.27 2.00 -10.35; Cu 0.00 4.33 9.71; Cu -3.79 -1.12 9.88; Cu 3.79 -1.12 9.88; Cu -3.79 -4.68 8.85; Cu 6.32 2.90 8.14; Cu -1.26 5.22 -9.46; Cu 1.27 5.22 -9.46; Cu -2.53 4.33 9.71; Cu 2.53 4.33 9.71; Cu -1.26 2.34 10.66; Cu 1.27 2.34 10.66; Cu 0.00 -3.21 10.51; Cu -6.32 -3.51 -8.50; Cu -3.79 2.00 -10.35; Cu 3.80 2.00 -10.35; Cu 0.00 -3.91 -10.52; Cu -2.53 -3.21 10.51; Cu 2.53 -3.21 10.51; Cu -1.26 -1.88 -11.16; Cu 1.27 -1.88 -11.16; Cu 3.80 5.22 -9.46; Cu -2.53 -3.91 -10.52; Cu 2.53 -3.91 -10.52; Cu -3.79 2.34 10.66; Cu 3.79 2.34 10.66; Cu 0.00 0.27 11.68; Cu 5.06 4.33 9.71; Cu -6.32 -4.68 8.85; Cu 0.00 3.91 -11.19; Cu -3.79 -1.88 -11.16; Cu 3.80 -1.88 -11.16; Cu -2.53 0.27 11.68; Cu 2.53 0.27 11.68; Cu -5.06 -3.21 10.51; Cu -2.53 3.91 -11.19; Cu 2.53 3.91 -11.19; Cu -5.05 -3.91 -10.52; Cu -1.26 -5.24 11.28; Cu 1.27 -5.24 11.28; Cu 6.32 5.22 -9.46; Cu 5.06 0.27 11.68; Cu 5.06 3.91 -11.19; Cu -3.79 -5.24 11.28; Cu -6.32 -5.24 11.28"}, "run_times": ["relaxations with the learned potential PET-MAD, which propose the guest's sites, 3 runs (108 to 224 atoms): 103 to 370 s each on 16 vCPUs (AMD EPYC, Intel Xeon).", "r²SCAN relaxation, 4 runs (108 to 109 atoms): 95 to 259 s each on 8 vCPUs (AMD EPYC).", "r²SCAN single point, with a search for lower electronic states, in the DFT code (108 atoms): 354 s on 16 vCPUs (AMD EPYC).", "r²SCAN single point, with a search for lower electronic states, in the DFT code, 5 runs (108 to 224 atoms): 31 to 103 s each on one H200.", "PBEsol stresses of the perfect crystal, for its lattice, in the DFT code (1 atoms): 4 s on 16 vCPUs (AMD EPYC).", "PBEsol single point, with a search for lower electronic states, in the DFT code, 2 runs (108 atoms): 319 to 424 s each on 8 vCPUs (AMD EPYC).", "RPBE stresses of the perfect crystal, for its lattice, in the DFT code (1 atoms): 5 s on 16 vCPUs (AMD EPYC).", "RPBE single point, with a search for lower electronic states, in the DFT code, 2 runs (108 atoms): 466 to 614 s each on 8 vCPUs (AMD EPYC).", "r²SCAN relaxation, 10 runs (224 atoms): 172 to 341 s each on 16 vCPUs (AMD EPYC, Intel Xeon).", "r²SCAN single point, with a search for lower electronic states, in the DFT code, 8 runs (224 atoms): 927 to 1,214 s each on 32 vCPUs (AMD EPYC, Intel Xeon).", "PBEsol single point, with a search for lower electronic states, in the DFT code, 5 runs (224 atoms): 33 to 55 s each on one H200.", "RPBE single point, with a search for lower electronic states, in the DFT code, 5 runs (224 atoms): 31 to 55 s each on one H200.", "r²SCAN relaxation, 5 runs (224 atoms): 14 to 30 s each on one H200."]}